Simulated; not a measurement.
{"material": "amorphous Si₅₀Y₃₅Al₁₅ oxynitride with 9% N", "family": "silicate, aluminate and oxynitride glasses", "design": {"Al": 15, "Mg": 0, "Sr": 0, "La": 0, "Y": 35, "Sc": 0, "Ta": 0, "Ti": 0, "nitrogen": 9}, "nominal_atomic_percent": {"Si": 18.69, "Y": 13.09, "Al": 5.61, "O": 56.98, "N": 5.63}, "method": "One small cell of this glass, which a learned potential quenched from the melt. r²SCAN in the DFT code relaxed the atoms without spin, in a cell whose volume the potential had set, and HSE06 was run on the result. A gap lies between a cell's highest filled and lowest empty levels at Γ, so tail and defect states count. The formation energy is from the elements' crystals and O₂ and N₂ molecules, with no correction. The quench is many orders of magnitude faster than any real melt's, and the glass has no hydrogen or pores, so a deposited film may be denser or lighter. This composition may crystallise, unmix or lose nitrogen when it is really melted.", "check_against_measurements": "None of these values has been checked against measurements.", "atoms_in_the_cell": {"Al": 4, "N": 5, "O": 45, "Si": 15, "Y": 11}, "shows_crystalline_order": false, "formation_energy_ev_per_atom": -3.064, "r2scan_gap_ev": 4.384, "hse06_gap_ev": 5.374, "relaxation": {"converged": true, "steps": 10, "energy_change_ev": -0.133, "largest_force_left_ev_per_angstrom": 0.044}, "structure_from_the_learned_potential": {"cubic_cell_side_angstrom": 10.219, "positions_angstrom": {"Al": [[3.802, 9.76, 1.071], [9.929, 4.355, 4.304], [2.708, 9.505, 7.154], [7.857, 1.198, 4.697]], "N": [[1.261, 2.004, 2.245], [3.947, 9.059, 2.753], [7.254, 3.135, 8.197], [7.147, 2.821, 5.249], [0.293, 7.487, 9.738]], "O": [[4.869, 3.086, 6.903], [1.166, 0.135, 7.292], [6.609, 0.041, 4.008], [6.237, 0.886, 6.542], [5.577, 5.263, 8.897], [5.26, 9.445, 0.155], [3.677, 1.835, 3.744], [0.366, 4.624, 5.91], [7.701, 0.498, 8.895], [7.375, 4.538, 0.357], [7.774, 8.475, 2.397], [8.87, 0.992, 3.182], [2.432, 2.736, 6.068], [5.555, 4.911, 4.65], [0.009, 2.577, 4.492], [2.912, 5.548, 6.008], [3.626, 6.551, 3.642], [1.396, 3.795, 0.396], [2.851, 2.613, 8.693], [5.153, 6.794, 1.434], [7.647, 8.009, 9.628], [7.861, 2.078, 0.552], [2.131, 9.418, 0.389], [8.049, 8.503, 5.174], [8.909, 0.731, 6.066], [2.723, 8.147, 8.243], [8.326, 5.011, 4.216], [5.84, 7.734, 4.015], [3.519, 1.303, 0.997], [3.293, 8.771, 5.62], [8.357, 5.737, 8.567], [0.966, 0.009, 4.186], [1.122, 4.629, 3.178], [9.106, 8.077, 7.553], [0.916, 7.177, 5.417], [3.768, 0.683, 7.085], [9.783, 2.206, 8.82], [2.946, 6.288, 9.853], [0.645, 8.05, 2.154], [3.485, 3.679, 2.057], [1.181, 5.987, 7.88], [9.886, 10.022, 0.488], [5.612, 7.894, 7.383], [6.842, 3.483, 2.693], [9.369, 3.735, 1.925]], "Si": [[0.222, 1.279, 3.476], [7.197, 8.696, 3.84], [1.336, 5.861, 6.293], [8.939, 7.255, 8.942], [8.19, 2.003, 9.105], [0.622, 8.708, 0.707], [6.415, 2.506, 6.75], [0.78, 3.684, 1.864], [1.779, 7.017, 8.981], [7.841, 3.473, 1.443], [7.115, 4.724, 8.972], [3.035, 2.118, 2.299], [4.68, 7.505, 2.771], [6.948, 4.155, 4.231], [3.466, 2.288, 7.221]], "Y": [[3.542, 4.263, 10.127], [4.728, 6.782, 5.797], [10.062, 9.086, 5.93], [1.288, 1.349, 9.992], [5.099, 7.417, 9.526], [2.023, 8.17, 3.698], [4.557, 0.2, 4.825], [0.342, 2.207, 6.666], [3.4, 4.195, 4.305], [7.568, 9.809, 0.768], [7.227, 9.295, 7.346]]}}, "structure_relaxed_by_dft": {"cubic_cell_side_angstrom": 10.219, "positions_angstrom": {"Al": [[3.803, 9.749, 1.039], [9.925, 4.358, 4.267], [2.697, 9.535, 7.12], [7.892, 1.223, 4.64]], "N": [[1.276, 2.001, 2.24], [3.89, 9.055, 2.722], [7.25, 3.097, 8.188], [7.125, 2.813, 5.227], [0.295, 7.461, 9.742]], "O": [[4.87, 3.084, 6.857], [1.167, 0.201, 7.298], [6.634, 0.066, 3.981], [6.24, 0.865, 6.564], [5.586, 5.184, 8.957], [5.292, 9.421, 0.185], [3.689, 1.868, 3.732], [0.341, 4.621, 5.887], [7.723, 0.457, 8.929], [7.473, 4.547, 0.341], [7.767, 8.429, 2.456], [8.892, 0.968, 3.119], [2.428, 2.764, 6.039], [5.567, 4.931, 4.632], [10.189, 2.578, 4.469], [2.895, 5.534, 6.009], [3.595, 6.564, 3.674], [1.382, 3.8, 0.377], [2.875, 2.625, 8.667], [5.176, 6.765, 1.528], [7.656, 7.966, 9.729], [7.867, 2.07, 0.556], [2.145, 9.428, 0.31], [7.995, 8.518, 5.25], [8.927, 0.765, 6.025], [2.569, 8.131, 8.112], [8.322, 5.016, 4.192], [5.775, 7.814, 4.087], [3.528, 1.296, 0.987], [3.32, 8.788, 5.606], [8.303, 5.758, 8.525], [0.95, 0.016, 4.211], [1.135, 4.629, 3.166], [9.078, 8.106, 7.615], [0.906, 7.18, 5.475], [3.76, 0.706, 7.03], [9.774, 2.203, 8.824], [2.979, 6.345, 9.826], [0.668, 8.097, 2.124], [3.488, 3.687, 2.025], [1.18, 5.889, 7.911], [9.91, 10.022, 0.454], [5.568, 7.88, 7.461], [6.85, 3.477, 2.676], [9.391, 3.724, 1.948]], "Si": [[0.234, 1.274, 3.47], [7.184, 8.696, 3.885], [1.318, 5.841, 6.307], [8.933, 7.242, 8.974], [8.188, 1.967, 9.108], [0.65, 8.715, 0.672], [6.409, 2.478, 6.733], [0.801, 3.677, 1.861], [1.764, 6.997, 8.948], [7.875, 3.465, 1.44], [7.134, 4.681, 8.969], [3.056, 2.127, 2.277], [4.647, 7.517, 2.815], [6.951, 4.159, 4.216], [3.465, 2.301, 7.183]], "Y": [[3.514, 4.301, 10.09], [4.669, 6.837, 5.852], [10.036, 9.095, 5.989], [1.283, 1.332, 9.966], [5.313, 7.369, 9.658], [1.982, 8.174, 3.718], [4.568, 0.185, 4.765], [0.315, 2.241, 6.651], [3.439, 4.219, 4.294], [7.634, 9.822, 0.857], [7.175, 9.283, 7.375]]}}, "run_times": ["a learned potential's quench at 7 K/ps in LAMMPS, 4 melts to a run, 4 runs (396 to 401 atoms): 3,688 to 3,848 s each on 4 vCPUs (AMD EPYC).", "a learned potential's quench of 6 small cells in LAMMPS (78 atoms): 230 s on 4 vCPUs (AMD EPYC).", "r²SCAN relaxation, 6 runs (78 to 83 atoms): 21 to 79 s each on 16 vCPUs (AMD EPYC, Intel Xeon).", "r²SCAN single point, 6 runs (78 to 83 atoms): 7 to 13 s each on 16 vCPUs (AMD EPYC, Intel Xeon).", "HSE06 single point, 6 runs (78 to 83 atoms): 13 to 23 s each on 16 vCPUs (AMD EPYC, Intel Xeon)."]}